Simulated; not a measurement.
{"material": "Fm-3m Ni(110) on P-4m2 AlInAs₂(100) [zincblende (110)]", "family": "metals on semiconductors and insulators", "design": {"substrate": "AlInAs2", "film": "Ni", "fit": 1}, "method": "One abrupt interface between two stoichiometric slabs in vacuum, at 0 K, with the film strained to the substrate. Indices are on the axes of each space group's standard setting. Each crystal was relaxed beforehand in r²SCAN+rVV10 in VASP. The learned potential PET-MAD ranked its faces and endings, and with D3 chose the arrangement, and but for magnetic metals and some other magnets set the film's thinning and inner displacements and each slab's far face, which DFT holds as they are. r²SCAN+rVV10 in our DFT code (PAW, 480 eV, dipole correction) relaxed up to 6 Å on each side of the interface, and the same atoms of each slab alone, for up to three pairs of endings. The values are those of the pair with the highest work of separation less the cost of its two cuts, which is the potential's less what the bare slabs gain in DFT. Band edges are those of the unstrained bulk crystals in HSE06, plus any spin–orbit shift from r²SCAN in VASP, lined up by the atoms' potentials in each slab's middle, and followed to the interface along any field there.", "check_against_measurements": {"summary": "The barriers were compared with published measurements on 249 pairs, whatever face was measured and with a pair's two barriers related by its measured gap, and were 0.45 eV off for electrons and 0.53 for holes (root mean square), with the largest misses on wide gaps. Their differences between two substrates under one metal beat predicting none, though for electrons only narrowly without the gaps of over 5 eV, but those between two metals on one substrate didn't: they were 0.44 eV off against 0.38, though 70% of those measured at 0.2 eV or more had the right sign. The works were compared with those of 62 pairs, mostly from liquid drops on ceramics or glass and then raised by 28% (the median by which the solid metals' calculated surface energies exceed their liquids' measured surface tensions), and were 0.76 J/m² too high on average, most of all on nitrides, SiC and diamond, and their differences were worse than predicting none (1.04 against 0.54 J/m²). The dipole is unchecked. Where two metals' barriers were calculated to differ by 0.65 eV or more, the measured difference was typically a third of that, so a ranking of metals is the calculation's, and may not hold in real contacts. The 25 electron barriers that were calculated at 0.6 eV or less, with 1.5 eV or more for holes, were 0.5 eV too low on average. About a fifth of the library was added after this comparison: most of its magnets, ordered alloys and semimetals, every crystal of over 24 atoms, and those with Pr, Nd or a noble gas. Eleven electron barriers with those metals, seven of them Cr's, were then 0.77 eV off, or 0.43 without Cr on BN, which was 2.2 eV too low. Three more were stopped unfinished.", "properties": {"electron barrier": {"bar": "missed, with an error in a change of substrate of 0.63 eV, against a bar of 0.40 and 1.31 for predicting no change", "least_change_taken_as_resolved": "0.65 eV"}, "hole barrier": {"bar": "missed, with an error in a change of substrate of 0.80 eV, against a bar of 0.40 and 1.71 for predicting no change", "least_change_taken_as_resolved": "0.8 eV"}}, "failed": {"a barrier's change between two metals on one substrate": "an error of 0.44 eV, against a bar of 0.40 and 0.38 for predicting no change", "work of separation": "an error in a change of 1.04 J/m², against a bar of 0.45 and 0.54 for predicting no change"}}, "known_limit": "Against measurements of liquid metals on crystals with a gap, this method's works of separation did worse than predicting no change. They are those of ideal, clean faces, and can be many times the measured ones, above all on diamond, SiC and nitrides.", "warnings": ["Under this face, AlInAs₂'s ordered cell has planes with unlike shares of In and Al, where a random alloy's are alike. So its bare levels and the values belong to this ordering and ending, and needn't be the alloy's.", "AlInAs₂ is a small ordered cell, which stands for a crystal whose mixed atoms are usually disordered. Its gap and band edges may differ from a random one's by a few tenths of an eV.", "Nothing tests how far the two crystals would react in time, or whether this interface could be grown. Other faces, endings or oxygen contents can give very different values."], "substrate": {"formula": "AlInAs2", "space_group": "P-4m2", "lattice_lengths_A": [4.14, 4.14, 5.898], "face": "(100)", "cells_in_the_ending": 1, "outer_planes_before_relaxing": "AlAs, InAs at 2.1 Å", "on_the_relaxed_bare_face": "each element's outermost atom lies at a depth of 0.0 Å for As, 0.8 Å for Al and 2.2 Å for In", "hse06_gap_eV": 1.4, "r2scan_rvv10_gap_without_spin_orbit_coupling_eV": 1.22, "spin_orbit_coupling_included": true, "bare_ionisation_energy_eV": 5.45, "bare_electron_affinity_eV": 4.05}, "film": {"formula": "Ni", "space_group": "Fm-3m", "lattice_lengths_A": [3.469, 3.469, 3.469], "face": "(110)", "cells_in_the_ending": 1, "outer_planes_before_relaxing": "Ni, Ni at 1.2 Å, Ni at 2.5 Å", "note": "The lattice lengths are the unstrained crystal's, and the bare levels the strained film's.", "bare_work_function_eV": 4.43}, "fit": "3 cells of Ni(110) on 1 of AlInAs₂(100), with [1-1-2] along [010], in 24.4 Å² and 54 atoms; the film is strained by −1.8% and −2.6% in the plane and +2.4% along its normal", "values": {"electron_barrier_eV": 0.59, "hole_barrier_eV": 0.81, "work_of_separation_J_per_m2": 3.11, "shortest_distance_across_A": 2.35, "interface_dipole_eV": -0.21}, "standard_errors": {}, "definitions": {"electron_barrier_eV": "The substrate's conduction edge less the Fermi level.", "hole_barrier_eV": "The Fermi level less the substrate's valence edge.", "work_of_separation_J_per_m2": "The energy to part the interface into two relaxed slabs, with the film still strained.", "shortest_distance_across_A": "The shortest distance between an atom of the substrate and one of the film.", "interface_dipole_eV": "How far joining raises the film's levels against the substrate's, from where a common vacuum level puts them."}, "search": ["the learned potential PET-MAD, with D3's dispersion, relaxed 32 placings of 2 pairs of endings, and has a work of separation of 3.70 J/m² for this one", "AlInAs₂ ends, before relaxing and in one cell of its face, in AlAs, InAs at 2.1 Å", "AlInAs₂'s indices are on its ordered cell's axes, and its (100) is the (110) face of its parent zincblende", "in the search, ferromagnetic Ni kept its bulk's structure throughout"], "other_endings": ["in the same DFT with AlInAs₂ ending in InAs, AlAs at 2.1 Å, which ranks 0.35 J/m² behind: electron barrier 0.45 eV, hole barrier 0.95 eV, dipole +0.07 eV and work of separation 2.76 J/m², with a bare ionisation energy of 5.31 eV for AlInAs₂ and Ni–As nearest across (its joined cell's furthest atom, of As, moved 0.56 Å)"], "bonding": "shortest distance across 2.35 Å (Ni–As, the film's atom first); contacts within 1.17 times their covalent radii and 0.7 Å of both atoms' shortest: Ni–As 20.5 per nm² at 2.35–2.52 Å, Ni–Al 20.5 per nm² at 2.37–2.53 Å", "structure": {"cell_A": [[4.14, 0.0, 0.0], [0.0, 5.898, 0.0], [0.0, 0.0, 50.4]], "symbols": "In As Al As In As Al As In As Al As In As Al As In As Al As In As Al As Ni Ni Ni Ni Ni Ni Ni Ni Ni Ni Ni Ni Ni Ni Ni Ni Ni Ni Ni Ni Ni Ni Ni Ni Ni Ni Ni Ni Ni Ni", "substrate_atoms": 24, "positions_from_the_learned_potential_A": [[4.14, 5.46, 8.03], [2.07, 4.08, 7.38], [2.07, 2.95, 9.56], [0.0, 1.6, 9.62], [0.0, 5.88, 11.72], [2.07, 4.27, 11.68], [2.07, 2.95, 13.76], [0.0, 1.6, 13.76], [0.0, 0.0, 15.83], [2.07, 4.3, 15.83], [2.07, 2.95, 17.9], [0.0, 1.6, 17.9], [0.0, 0.0, 19.97], [2.07, 4.3, 19.97], [2.07, 2.95, 22.04], [0.0, 1.6, 22.04], [0.0, 0.0, 24.11], [2.07, 4.3, 24.11], [2.06, 2.93, 26.14], [4.13, 1.61, 26.2], [4.13, 5.86, 28.23], [2.06, 4.27, 28.19], [1.79, 3.46, 30.49], [0.29, 1.27, 30.55], [3.1, 5.3, 43.02], [1.03, 5.3, 41.77], [3.1, 5.3, 40.51], [3.79, 3.34, 39.26], [3.1, 5.3, 38.0], [1.03, 5.3, 36.74], [3.1, 5.3, 35.49], [1.03, 5.3, 34.23], [3.1, 5.3, 32.98], [1.03, 5.3, 31.72], [0.34, 1.37, 43.02], [2.41, 1.37, 41.77], [0.34, 1.37, 40.51], [1.03, 5.3, 39.26], [0.34, 1.37, 38.0], [2.41, 1.37, 36.74], [0.34, 1.37, 35.49], [2.41, 1.37, 34.23], [0.34, 1.37, 32.98], [2.41, 1.37, 31.72], [1.72, 3.34, 43.02], [3.79, 3.34, 41.77], [1.72, 3.34, 40.51], [2.41, 1.37, 39.26], [1.72, 3.34, 38.0], [3.79, 3.34, 36.74], [1.72, 3.34, 35.49], [3.79, 3.34, 34.23], [1.72, 3.34, 32.98], [3.79, 3.34, 31.72]], "relaxed_positions_A": [[4.14, 5.46, 8.03], [2.07, 4.08, 7.38], [2.07, 2.95, 9.56], [0.0, 1.6, 9.62], [0.0, 5.88, 11.72], [2.07, 4.27, 11.68], [2.07, 2.95, 13.76], [0.0, 1.6, 13.76], [0.0, 0.0, 15.83], [2.07, 4.3, 15.83], [2.07, 2.95, 17.9], [0.0, 1.6, 17.9], [0.0, 0.0, 19.97], [2.07, 4.3, 19.97], [2.07, 2.95, 22.04], [0.0, 1.6, 22.04], [0.0, 0.0, 24.11], [2.07, 4.3, 24.11], [2.06, 2.93, 26.15], [4.13, 1.61, 26.18], [4.13, 5.88, 28.23], [2.06, 4.29, 28.18], [1.82, 3.49, 30.48], [0.3, 1.29, 30.53], [3.1, 5.3, 43.01], [1.03, 5.3, 41.76], [3.1, 5.3, 40.5], [3.79, 3.33, 39.25], [3.1, 5.3, 37.99], [1.03, 5.3, 36.75], [3.1, 5.3, 35.49], [1.02, 5.29, 34.26], [3.08, 5.28, 32.96], [0.99, 5.31, 31.79], [0.34, 1.37, 43.01], [2.41, 1.37, 41.76], [0.34, 1.37, 40.5], [1.03, 5.3, 39.25], [0.34, 1.37, 37.99], [2.41, 1.37, 36.74], [0.34, 1.36, 35.5], [2.4, 1.36, 34.25], [0.33, 1.36, 33.06], [2.4, 1.36, 31.68], [1.72, 3.33, 43.01], [3.79, 3.33, 41.76], [1.72, 3.33, 40.5], [2.41, 1.37, 39.25], [1.72, 3.33, 37.99], [3.79, 3.33, 36.75], [1.73, 3.33, 35.5], [3.8, 3.34, 34.25], [1.74, 3.34, 33.01], [3.84, 3.3, 31.72]], "largest_force_eV_per_A": 0.03}, "run_times": ["structure search with the learned potential PET-MAD and D3 (54 atoms): 139 s on 16 vCPUs (AMD EPYC).", "r²SCAN+rVV10 potentials and edges of a bulk crystal in our DFT code (4 atoms): 4 s on 16 vCPUs (AMD EPYC).", "HSE06 band edges of a bulk crystal in our DFT code (4 atoms): 7 s on 16 vCPUs (AMD EPYC).", "r²SCAN+rVV10 relaxation of a slab in our DFT code, 5 runs (24 to 54 atoms): 31 to 777 s each on 16 vCPUs (AMD EPYC, Intel Xeon).", "r²SCAN+rVV10 single point of a slab in our DFT code, 5 runs (24 to 54 atoms): 27 to 627 s each on 16 vCPUs (AMD EPYC, Intel Xeon)."]}